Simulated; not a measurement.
{"property": "how strain changes a point defect's energies", "host": "β-Si3N4", "formula": "Si3N4", "defect": "Mg on a site of Si paired with P on a site of Si", "symbol": "Mg_Si–P_Si", "method": "Plane-wave PAW DFT, in a supercell of 168 sites with one k-point away from Γ, Gaussian smearing of 0.01 eV and no symmetry, at 0 K and without vibrations, dispersion or spin–orbit coupling. Each charge starts from its own lowest site, structure and spin, which a search of many sites, rebonded shapes and random moves had found in r²SCAN and HSE06, without strain and with an older build. HSE06 relaxed the atoms to 0.005 eV/Å without strain, and to 0.01 at each strain of the series. DD-r²SCAN and r²SCAN each moved the atoms again, without strain. Each method has its own lattice and elastic constants, and its cutoff's middle is 510 eV in HSE06, 570 eV in DD-r²SCAN and 570 eV in r²SCAN. DD-r²SCAN is a dielectric-dependent global hybrid on r²SCAN, whose 24.8% of exact exchange is the inverse of r²SCAN's optical permittivity. Each relaxed cell was searched for lower electronic states, with an open shell's net spin held. A strained one starts from the unstrained structure and magnetic order, so another form may come lower under strain. Dipoles come from the stress less the perfect supercell's, averaged over the defect's own symmetry. Charged formation energies have Kumagai and Oba's correction, with r²SCAN's static permittivity and its slope in the strain. Their dipoles take the band edge's own slope, in place of the program's estimated offset.", "known_error": "Against measurements, and as a share of their mean size, HSE06 missed the volumes of 12 dopants in Si, Ge, GaAs and diamond by 20% on average, the pressure shifts of 16 levels in Si, Ge, GaAs and InP by 19%, and the traceless dipoles of 6 defects in Si and diamond by 26%, with every clear sign right. Most of those levels' shifts are largely the band's own. No other host was checked, and so no oxide or nitride.", "definitions": "Strain and stress are positive in tension. The conventional cell's a lies along x and its b in the plane of x and y, and tensors are listed as xx, yy, zz, yz, xz and xy. The elastic dipole is minus the formation energy's slope in the strain, with the atoms' chemical potentials fixed. The relaxation volume is that energy's slope in the pressure, where 1 Å³ is 6.24 meV/GPa. It's the crystal's change of volume at a fixed number of sites. An atom's listed neighbours are only its nearest, and may leave out bonds that are over about a tenth longer. A charged defect's values depend on where its electrons go, and have the Fermi level tied to the valence band's top unless they name the conduction band. Where a strain splits either edge, dipoles and slopes take its mean, while the series takes the highest valence state and the lowest conduction one. Under biaxial strain the crystal is a film on the named plane with a free face, and under uniaxial stress a bar along the named direction with free sides, both by linear elasticity. Slopes are for the printed orientation under each equivalent plane or direction. The series takes at each sign the one that lowers the energy most, as if the defect could turn. Each charge is oriented and turned by itself, so the difference of two charges' printed slopes needn't be a level's. The values hold only for the printed form and its copies under the host's symmetry. Any form on an unlike site or along an unlike bond wasn't strained, though it can lie close in energy and have slopes of the other sign.", "notes": ["By the search it can also take the charge -3, at which it wasn't strained.", "All the methods share a supercell and k-point that needn't have the host's symmetry. Where an unpaired electron has nearly equal orbitals to choose from, that can pick one or turn the dipole.", "In r²SCAN the dipole of the charge +1 has other axes than in HSE06, so that state has turned or taken another distortion."], "host_crystal": {"space_group": "P6_3/m", "a_b_c_Å": {"HSE06": [7.598, 7.598, 2.903], "DD-r²SCAN": [7.566, 7.566, 2.892], "r²SCAN": [7.605, 7.605, 2.906]}, "volume_per_atom_Å3": {"HSE06": 10.36, "DD-r²SCAN": 10.24, "r²SCAN": 10.4}, "bulk_modulus_GPa": {"HSE06": 257, "DD-r²SCAN": 269, "r²SCAN": 254}, "elastic_constants_in_HSE06_GPa": {"C11": 439, "C12": 199, "C13": 116, "C33": 571, "C44": 109, "C66": 120}, "band_gap_eV": {"HSE06": 5.78, "DD-r²SCAN": 7.01, "r²SCAN": 4.99}, "gap_under_pressure_meV_per_GPa": {"HSE06": 13.8, "DD-r²SCAN": 14.1, "r²SCAN": 14.4}, "dipole_to_add_per_unit_charge_for_the_conduction_band_in_HSE06_eV": [-4.3, -4.3, 21.1, 0.0, 0.0, 0.0]}, "states": [{"charge": 1, "net_spin_μB": 2, "structure_in_HSE06": {"point_group_within_0.04_Å": "1", "in_words": "One P has 4 N at 1.57 to 1.69 Å, and lies on a site of Si, which in the perfect crystal has 4 neighbours at a mean 1.73 Å. One Mg has 4 N at 1.91 to 1.98 Å, and lies on a site of Si, which in the perfect crystal has 4 neighbours at a mean 1.73 Å. The largest moments, in μB, are 0.64 on N and 0.61 on N.", "nearest_atoms_Å": ["P -0.02 -0.02 -1.45", "Mg 0.02 0.02 1.45", "N 0.01 0.98 -0.24", "N -0.04 0.85 -2.87", "N -1.34 -1.04 -1.43", "N 1.32 -1.04 -1.37", "N -1.50 -1.14 1.50", "N 0.03 1.02 3.15", "N 1.56 -1.23 1.52"]}, "Bader_charges_and_volumes_in_HSE06": "P +3.61 e and 3.5 Å³; Mg +1.70 e and 4.7 Å³; the perfect host's N -2.39 e and 15.7 Å³; the perfect host's Si +3.19 e and 3.2 Å³", "elastic_dipole_eV": {"HSE06": [10.9, 10.5, 10.6, 0.2, -0.4, -1.8], "DD-r²SCAN": [11.4, 10.8, 11.2, 0.2, -0.5, -1.8], "r²SCAN": [8.5, 12.1, 10.1, 0.0, 0.0, -1.6]}, "relaxation_volume_Å3": {"HSE06": 6.7, "DD-r²SCAN": 6.7, "r²SCAN": 6.5}, "relaxation_volume_with_the_Fermi_level_at_the_conduction_band_Å3": {"HSE06": 8.9, "DD-r²SCAN": 8.9, "r²SCAN": 8.8}, "slopes_of_the_formation_energy": {"meV_per_%_of_biaxial_strain": {"(0 0 1)": {"HSE06": -171, "DD-r²SCAN": -178, "r²SCAN": -166}}, "meV_per_%_of_strain_under_uniaxial_stress": {"[1 0 0]": {"HSE06": -52, "DD-r²SCAN": -55, "r²SCAN": -22}, "[1 1 0]": {"HSE06": -26, "DD-r²SCAN": -26, "r²SCAN": -42}, "[0 1 0]": {"HSE06": -70, "DD-r²SCAN": -71, "r²SCAN": -81}}}}, {"charge": 0, "net_spin_μB": 1, "structure_in_HSE06": {"point_group_within_0.04_Å": "1", "in_words": "One Mg has 4 N at 1.92 to 2.00 Å, and lies on a site of Si, which in the perfect crystal has 4 neighbours at a mean 1.73 Å. One P has 4 N at 1.56 to 1.69 Å, and lies on a site of Si, which in the perfect crystal has 4 neighbours at a mean 1.73 Å. The largest moments, in μB, are 0.64 on N.", "nearest_atoms_Å": ["Mg 0.01 0.03 -1.47", "P -0.01 -0.03 1.47", "N 0.02 0.96 0.26", "N -1.33 -1.06 1.45", "N -0.03 0.83 2.89", "N 1.33 -1.06 1.40", "N -1.48 -1.18 -1.47", "N 0.06 1.01 -3.11", "N 1.56 -1.23 -1.49"]}, "Bader_charges_and_volumes_in_HSE06": "Mg +1.70 e and 4.7 Å³; P +3.61 e and 3.5 Å³", "elastic_dipole_eV": {"HSE06": [7.7, 12.3, 10.7, 0.1, -0.3, -1.1], "DD-r²SCAN": [7.8, 12.6, 11.4, 0.1, -0.2, -1.1], "r²SCAN": [7.9, 12.2, 10.4, 0.1, -0.3, -1.2]}, "relaxation_volume_Å3": {"HSE06": 6.4, "DD-r²SCAN": 6.3, "r²SCAN": 6.4}, "slopes_of_the_formation_energy": {"meV_per_%_of_biaxial_strain": {"(0 0 1)": {"HSE06": -156, "DD-r²SCAN": -157, "r²SCAN": -160}}, "meV_per_%_of_strain_under_uniaxial_stress": {"[1 0 0]": {"HSE06": -13, "DD-r²SCAN": -11, "r²SCAN": -15}, "[1 1 0]": {"HSE06": -48, "DD-r²SCAN": -49, "r²SCAN": -47}, "[0 1 0]": {"HSE06": -75, "DD-r²SCAN": -76, "r²SCAN": -76}}}}, {"charge": -1, "net_spin_μB": 0, "structure_in_HSE06": {"point_group_within_0.1_Å": "1", "in_words": "One Mg has 4 N at 1.93 to 1.98 Å, and lies on a site of Si, which in the perfect crystal has 4 neighbours at a mean 1.73 Å. One P has 4 N at 1.56 to 1.68 Å, and lies on a site of Si, which in the perfect crystal has 4 neighbours at a mean 1.73 Å.", "nearest_atoms_Å": ["Mg 0.04 0.01 -1.47", "P -0.04 -0.01 1.47", "N -0.02 0.98 0.26", "N 1.29 -1.03 1.47", "N -0.07 0.86 2.89", "N -1.37 -1.03 1.45", "N 1.53 -1.21 -1.44", "N 0.01 1.02 -3.12", "N -1.53 -1.13 -1.47"]}, "Bader_charges_and_volumes_in_HSE06": "Mg +1.70 e and 4.6 Å³; P +3.61 e and 3.4 Å³", "elastic_dipole_eV": {"HSE06": [6.8, 9.7, 14.1, 0.1, 0.0, -1.1], "DD-r²SCAN": [6.9, 9.9, 14.5, 0.1, 0.0, -1.2], "r²SCAN": [7.0, 9.8, 14.1, 0.1, 0.0, -1.2]}, "relaxation_volume_Å3": {"HSE06": 6.3, "DD-r²SCAN": 6.1, "r²SCAN": 6.4}, "relaxation_volume_with_the_Fermi_level_at_the_conduction_band_Å3": {"HSE06": 4.1, "DD-r²SCAN": 3.9, "r²SCAN": 4.1}, "slopes_of_the_formation_energy": {"meV_per_%_of_biaxial_strain": {"(0 0 1)": {"HSE06": -107, "DD-r²SCAN": -110, "r²SCAN": -112}}, "meV_per_%_of_strain_under_uniaxial_stress": {"[1 0 0]": {"HSE06": -10, "DD-r²SCAN": -10, "r²SCAN": -12}, "[1 1 0]": {"HSE06": -27, "DD-r²SCAN": -28, "r²SCAN": -28}, "[0 1 0]": {"HSE06": -55, "DD-r²SCAN": -57, "r²SCAN": -57}}}}], "levels": [{"transition": "(+1/0)", "notes": ["In r²SCAN it lies outside the gap."], "above_the_valence_band_eV": {"HSE06": 0.09, "DD-r²SCAN": 0.64, "r²SCAN": -0.13}, "growth_of_its_distance_from_the_valence_band_meV_per_GPa": {"HSE06": -2, "DD-r²SCAN": -2, "r²SCAN": 0}, "growth_of_its_distance_from_the_conduction_band_meV_per_GPa": {"HSE06": 16, "DD-r²SCAN": 16, "r²SCAN": 15}}, {"transition": "(0/-1)", "above_the_valence_band_eV": {"HSE06": 0.9, "DD-r²SCAN": 1.49, "r²SCAN": 0.41}, "growth_of_its_distance_from_the_valence_band_meV_per_GPa": {"HSE06": -1, "DD-r²SCAN": -1, "r²SCAN": 0}, "growth_of_its_distance_from_the_conduction_band_meV_per_GPa": {"HSE06": 15, "DD-r²SCAN": 15, "r²SCAN": 14}}], "agreement_of_the_methods": "Each of the defect's volumes and slopes has 3 methods. Of the 19 that aren't close to zero, they agree on every sign, and their range is a median 4% of the largest size.", "series_in_HSE06": {"hydrostatic_pressure": {"volume_change_%": [-1.5, 0.0, 1.5], "pressure_GPa": [3.96, 0.0, -3.74], "band_gap_eV": [5.837, 5.784, 5.731], "charge_+1": {"change_in_formation_energy_meV": [157, 0, -161], "the_same_at_the_conduction_band_meV": [210, 0, -214], "mean_distance_from_P_to_its_4_nearest_N_Å": [1.64, 1.647, 1.654], "mean_distance_from_Mg_to_its_4_nearest_N_Å": [1.94, 1.952, 1.964]}, "charge_0": {"change_in_formation_energy_meV": [152, 0, -155], "mean_distance_from_Mg_to_its_4_nearest_N_Å": [1.936, 1.949, 1.962], "mean_distance_from_P_to_its_4_nearest_N_Å": [1.641, 1.648, 1.655]}, "charge_-1": {"change_in_formation_energy_meV": [149, 0, -152], "mean_distance_from_Mg_to_its_4_nearest_N_Å": [1.934, 1.946, 1.959], "mean_distance_from_P_to_its_4_nearest_N_Å": [1.64, 1.647, 1.654]}, "(+1/0)_above_the_valence_band_eV": [0.085, 0.09, 0.096], "(0/-1)_above_the_valence_band_eV": [0.899, 0.902, 0.904]}, "biaxial_strain_on_(0 0 1)": {"strain_%": [-2.0, -1.0, 0.0, 1.0, 2.0], "stress_GPa": [-12.24, -6.02, 0.0, 5.8, 11.34], "volume_change_per_unit_strain": 1.59, "band_gap_eV": [5.433, 5.61, 5.784, 5.918, 5.763], "rise_of_the_valence_top_beyond_its_mean_slope_meV": [2, 1, 0, 1, 4], "charge_+1": {"change_in_formation_energy_meV": [290, 158, 0, -182, -385], "the_same_at_the_conduction_band_meV": [-61, -15, 0, -48, -406], "mean_distance_from_P_to_its_4_nearest_N_Å": [1.629, 1.638, 1.647, 1.657, 1.666], "mean_distance_from_Mg_to_its_4_nearest_N_Å": [1.932, 1.942, 1.952, 1.963, 1.974]}, "charge_0": {"change_in_formation_energy_meV": [263, 144, 0, -168, -357], "mean_distance_from_Mg_to_its_4_nearest_N_Å": [1.928, 1.938, 1.949, 1.96, 1.972], "mean_distance_from_P_to_its_4_nearest_N_Å": [1.63, 1.639, 1.648, 1.657, 1.666]}, "charge_-1": {"change_in_formation_energy_meV": [180, 99, 0, -116, -250], "mean_distance_from_Mg_to_its_4_nearest_N_Å": [1.924, 1.935, 1.946, 1.959, 1.971], "mean_distance_from_P_to_its_4_nearest_N_Å": [1.629, 1.638, 1.647, 1.655, 1.664]}, "(+1/0)_above_the_valence_band_eV": [0.063, 0.076, 0.09, 0.105, 0.119], "(0/-1)_above_the_valence_band_eV": [0.818, 0.856, 0.902, 0.953, 1.009]}, "uniaxial_stress_along_[1 0 0]_unless_another_is_named": {"strain_%": [-1.0, 0.0, 1.0], "stress_GPa": [-3.38, 0.0, 3.43], "volume_change_per_unit_strain": 0.46, "band_gap_eV": [5.732, 5.784, 5.831], "charge_+1": {"direction": ["[1 1 0]", null, "[0 1 0]"], "change_in_formation_energy_meV": [19, 0, -75], "the_same_at_the_conduction_band_meV": [-33, 0, -28], "mean_distance_from_P_to_its_4_nearest_N_Å": [1.644, 1.647, 1.65], "mean_distance_from_Mg_to_its_4_nearest_N_Å": [1.949, 1.952, 1.957]}, "charge_0": {"direction": ["[1 0 0]", null, "[0 1 0]"], "change_in_formation_energy_meV": [8, 0, -79], "mean_distance_from_Mg_to_its_4_nearest_N_Å": [1.948, 1.949, 1.954], "mean_distance_from_P_to_its_4_nearest_N_Å": [1.646, 1.648, 1.65]}, "charge_-1": {"direction": ["[1 0 0]", null, "[0 1 0]"], "change_in_formation_energy_meV": [4, 0, -60], "mean_distance_from_Mg_to_its_4_nearest_N_Å": [1.945, 1.946, 1.952], "mean_distance_from_P_to_its_4_nearest_N_Å": [1.645, 1.647, 1.649]}, "(+1/0)_above_the_valence_band_eV": [0.079, 0.09, 0.086], "(0/-1)_above_the_valence_band_eV": [0.899, 0.902, 0.921]}}, "run_times": ["HSE06 relaxation and search for lower states of the perfect supercell, in the DFT code (168 atoms): 25 s on one H200.", "HSE06 relaxation and search for lower states, in the DFT code, 3 runs (168 atoms): 26 to 32 s each on one H100.", "HSE06 relaxations and searches for lower states under strain of the perfect supercell, in the DFT code, 4 runs (168 atoms): 36 to 72 s each on one H200.", "HSE06 relaxations and searches for lower states under strain of the perfect supercell, in the DFT code (168 atoms): 38 s on one H100.", "HSE06 relaxations and searches for lower states under strain, in the DFT code, 3 runs (168 atoms): 157 to 163 s each on one H100.", "DD-r²SCAN relaxation and search for lower states of the perfect supercell, in the DFT code (168 atoms): 33 s on one H100.", "DD-r²SCAN relaxation and search for lower states, in the DFT code, 3 runs (168 atoms): 37 to 44 s each on one H100.", "r²SCAN relaxation and search for lower states of the perfect supercell, in the DFT code (168 atoms): 95 s on 8 vCPUs (AMD EPYC).", "r²SCAN relaxation and search for lower states, in the DFT code, 3 runs (168 atoms): 120 to 387 s each on 8 vCPUs (AMD EPYC 9755)."]}